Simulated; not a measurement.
{"reaction": "SiH(CH3)3 + H → Si(CH3)3 + H2", "what": "Abstraction in the gas: H takes H from Si.", "about": "One reaction of two uncharged molecules in the gas. The first is a precursor for atomic layer or chemical vapour deposition, a fragment of one or the product of its earlier exchanges, and the other a co-reactant, etchant, by-product or radical that it may meet. Such reactions run where doses overlap, and are only analogues of those on a surface. The reaction was listed by rule, so the same pair may react faster in another way, and its molecules may never have been made. Each is taken as a monomer, though some, such as BH3 and many of Al's, dimerise. Formulas show which atoms are joined, and no multiple bonds.", "method": {"program": "PySCF 2.15.1, in Gaussian basis sets with density fitting. Elements beyond Kr have scalar-relativistic core potentials, and lighter ones no relativity.", "search": "The learned potential OrbMol-v2 searched each molecule's shapes, conformers and spins. It sought the path from random guesses with the bonds half made, and by drawing the free molecules together, and followed each saddle down on both sides. Isomers of one complex are taken to interconvert freely.", "structures": "The lowest few forms of each molecule and the lowest path's saddles were relaxed in ωB97X-D3(BJ), in def2-TZVP with def2-SVP on C and H. So were that path's intermediates, and the reactants' complex and the deepest one where the potential binds them by over 34 kJ/mol, in one whole spin. That functional also gave the harmonic vibrations (by finite differences), the dipoles, the Mayer bond orders and the Hirshfeld charges, whose free atoms are spherical, spin-restricted Hartree–Fock ones.", "energies": "Single points on those structures in def2-TZVPD, with no counterpoise correction. ωB97M-V is the main method, and each molecule has the spin that is lowest in it. Open shells are unrestricted, and so is a singlet saddle, pair's complex or molecule with a partly filled d shell, where ωB97X-D3(BJ) finds that lower. Those states were tested for stability only in that functional, from which the others start. The d⁰ molecules of Cr, Ru and Os were tested too, unless a doubt says otherwise, but are taken as open shells only where all four functionals prefer that by 8 kJ/mol or more, since exact exchange favours it. Other singlet molecules are restricted and untested. r²SCAN has no exact exchange, and usually puts barriers too low. Spin–orbit coupling is left out, but for the levels of free O, OH and halogen atoms, which are from separate first-order PBE0 runs in our DFT code.", "CCSD(T)": "On restricted Hartree–Fock orbitals with a frozen core, in def2-TZVPP, plus MP2's change on going to def2-QZVPP. It isn't extrapolated to a complete basis. Transition metals' outer s and p shells, and the d shells of Ga to Br and In to I, are correlated in these valence bases with no counterpoise correction, which overbinds their saddles and complexes (by up to 26 kJ/mol, or 39%, in a few tests in MP2).", "thermal_terms": "Ideal gases at 1 bar, of rigid rotors with unscaled harmonic vibrations, each in one conformer. The entropy of modes under about 100 cm⁻¹ is damped by Grimme's formula. All the methods share these terms.", "rates": "Transition-state theory from the free reactants over each saddle, with Eckart's tunnelling. That is in series with their meeting, as hard spheres 5 Å across, and with the products' parting, by detailed balance with such a meeting (or for a single product, with its falling apart at kT/h). They're forward rates, in the limit of high pressure, with any complex in a steady state. An error of 10 kJ/mol changes one eightfold at 300 °C. The shared entropies' error can be tenfold too, and isn't in the spread."}, "known_errors": ["Against measurements on small molecules, ωB97M-V missed three of our five marks. Its reaction enthalpies are off by 7 kJ/mol on average (8%) in 27 cases with no transition metal, which passed, and by 20 (24%) in 14 with one, which missed. Its 16 rates of abstraction are off threefold on average, which passed. Its 12 other rates are off twentyfold, and their changes between like cases by 106%, which missed. The worst are its only two of transition metals: Ti(NMe2)4 with NH3 is ten million times too slow, for no known reason, and Fe(CO)4 with H2, which changes spin, 20,000 times too fast. Its 20 activation energies are off by 7 kJ/mol (42%), which missed. In that order CCSD(T), which lacks that Ti case, is off by 6%, 16%, elevenfold, eightfold and 21%. Four more cases have no calculated rate. Nearly all the rates are of silanes and germanes, and none is of Mo, W, Ru, Rh or Ir, nor of an exchange between centres, a silylation, an addition to an oxo or a transfer of O.", "In 47 random cases with a rate, most of them small, a separate search from other random starts gave one over ten times higher in 1 (2%), by 300,000 times, and over ten times lower in 2.", "DFT refines only the potential's lowest saddle for a stage, unless that fails. "], "molecules": {"SiH(CH3)3": {"spin": "singlet", "reacting_bonds": ["Si–H 1.49 Å, order 0.94"], "charges_e": ["Si +0.36"], "dipole_D": 0.64, "symmetry_number": 3}, "H": {"spin": "doublet", "dipole_D": 0.0, "symmetry_number": 1}, "Si(CH3)3": {"spin": "doublet", "dipole_D": 0.75, "symmetry_number": 3}, "H2": {"spin": "singlet", "reacting_bonds": ["H–H 0.76 Å, order 1.00"], "dipole_D": 0.0, "symmetry_number": 2}}, "reaction_enthalpy_at_298_K_kJ_mol": {"ωB97M-V": -31.4, "PW6B95-D3(BJ)": -42.1, "PBE0-D3(BJ)": -40.3, "r²SCAN-D4": -51.7, "CCSD(T)": -39.4, "range": "20.3 kJ/mol, 50% of their mean size", "signs": "agree"}, "of_which_zero_point_kJ_mol": 2.1, "reaction_entropy_at_298_K_J_mol_K": 21.8, "ωB97M-V_reaction_free_energy_at_1_bar_kJ_mol": {"100 °C": -39.5, "200 °C": -41.7, "300 °C": -43.8, "400 °C": -45.9}, "paths": [{"whole_spin": "doublet", "tries": 160, "path": "The lowest found. A lower one may exist.", "stages": [{"saddle_between": "the reactants' complex and the products' complex, by descents in DFT", "imaginary_mode_cm-1": "959i", "enthalpy_over_the_free_reactants_at_298_K_kJ_mol": {"ωB97M-V": 11.0, "PW6B95-D3(BJ)": 1.2, "PBE0-D3(BJ)": -4.2, "r²SCAN-D4": -15.8, "CCSD(T)": 13.1, "range": "28.9 kJ/mol, 319% of their mean size", "signs": "differ"}, "of_which_zero_point_kJ_mol": -4.1, "entropy_at_298_K_J_mol_K": -84.3, "parting": ["Si–H 1.63 Å, order 0.70"], "forming": ["H–H 1.12 Å, order 0.22"], "charge_on_the_first_reactants_atoms_e": 0.07, "spin_on_them": 0.42, "structure_Å": "C 0.00 0.00 0.00; H 0.03 0.44 -1.01; H -0.41 0.76 0.69; H 1.04 -0.21 0.31; Si -1.03 -1.57 0.03; H -2.54 -1.18 -0.43; C -1.12 -2.27 1.76; H -1.55 -1.54 2.47; H -0.12 -2.55 2.12; H -1.76 -3.17 1.79; C -0.36 -2.83 -1.18; H 0.67 -3.13 -0.90; H -0.99 -3.74 -1.18; H -0.34 -2.43 -2.20; H -3.60 -0.93 -0.71"}]}], "rates": {"°C": [100, 200, 300, 400], "log10_rate_constant_cm3_per_molecule_and_s": {"ωB97M-V": [-12.1, -11.7, -11.4, -11.2], "PW6B95-D3(BJ)": [-10.8, -10.7, -10.6, -10.5], "PBE0-D3(BJ)": [-10.3, -10.2, -10.2, -10.1], "r²SCAN-D4": [-8.9, -9.1, -9.2, -9.3], "CCSD(T)": [-12.4, -11.9, -11.6, -11.3], "range": [3.5, 2.8, 2.4, 2.0]}, "ωB97M-V_log10_chance_per_collision": [-3.5, -3.1, -2.9, -2.7], "ωB97M-V_limited_at_300_°C_by": "a saddle", "ωB97M-V_tunnelling_factor_at_the_highest_saddle": [1.8, 1.4, 1.3, 1.2]}, "doubts": ["Some of these results are doubtful; see the notes after them."], "notes_on_the_results": {"doubts": ["DFT didn't confirm the potential's lowest saddle for a stage of the doublet path, so the one given is from its next, which was up to 39 kJ/mol higher."]}, "run_times": ["search over shapes, conformers and spins, with the learned potential OrbMol-v2, 3 runs (2 to 14 atoms): 12 to 17 s each on 4 vCPUs (Intel Xeon).", "ωB97X-D3(BJ) relaxations and vibrations, and single points in four functionals, in PySCF, 4 runs (1 to 14 atoms): 3 to 464 s each on 4 vCPUs (AMD EPYC).", "search for a reaction's path, with the learned potential OrbMol-v2, 2 runs (15 atoms): 320 to 359 s each on 16 vCPUs (AMD EPYC).", "ωB97X-D3(BJ) saddle search and vibrations, and single points in four functionals, in PySCF (15 atoms): 2,633 s on 4 vCPUs (Intel Xeon).", "ωB97X-D3(BJ) descents from a saddle, in PySCF (15 atoms): 558 s on 4 vCPUs (AMD EPYC).", "CCSD(T) in a triple-zeta basis, and MP2 in that and a quadruple-zeta one, in PySCF, 2 runs (13 to 15 atoms): 1,212 to 1,891 s each on 16 vCPUs (AMD EPYC).", "CCSD(T) in a triple-zeta basis, and MP2 in that and a quadruple-zeta one, in PySCF (14 atoms): 525 s on 8 vCPUs (Intel Xeon).", "CCSD(T) in a triple-zeta basis, and MP2 in that and a quadruple-zeta one, in PySCF, 2 runs (1 to 2 atoms): 2 to 4 s each on 4 vCPUs (AMD EPYC)."]}